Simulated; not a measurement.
{"property": "cleavage with guests", "host": "Co", "host_structure": "hcp", "plane": "(0 0 0 1)", "guest": "Ir on Co sites", "coverage": "4.78 per nm², which is 1 in 4 of the plane's own cells", "series": ["The cleavage of hcp Co on (0 0 0 1), with guests on Co sites, 1 in 4 cells", "The cleavage of hcp Co on (0 0 0 1), with Ir on Co sites"], "definition": "The guests lie in an ordered sheet at the cut. The work of separation is the energy to part the crystal at a cut, per unit area, and so is the sum of the two new faces' energies. The rigid one moves the two sides apart with no atom relaxed, and the traction is its slope with the opening. The relaxed work's change for each guest is the guest's energy on the new face less that in the crystal, which is the segregation energy in Rice and Wang's theory of embrittlement. A negative one weakens the crystal. The number of guests is fixed, as in a fast fracture, and every cell is neutral. The relaxed work takes them from their lowest form in the crystal to their lowest on a face, and the rigid one parts the crystal as it has relaxed around them. The rigid values are those of one cut. The cut one layer further along, or one that leaves the guests on the other half, can be weaker. Other defects of the same atoms in the crystal, such as an interstitial guest beside a vacancy, weren't searched, and may be lower. The z axis is the plane's normal, so a slab's upper face is (0 0 0 1).", "method": "PBEsol in VASP 6.6.1 (a patched build), on 32 sites that are 15.9 Å thick, in a cell of 4.91 × 4.91 Å at 60°, with about 12.5 Å of vacuum once they're apart. The learned potential PET-OMat ranked the plane's cuts, of which PBEsol's lowest was taken, and searched the clean faces for a reconstruction in this cell. It then relaxed the guest from the faces' outermost Co sites, and from each sort of Co site in the crystal, in 22 relaxations. PBEsol relaxed the lowest forms, and every value and structure here is DFT's. In the crystal the plane's lattice and the cell's lean were held, and its height relaxed on the coarser mesh, so the traction at no opening isn't quite zero. The guest was given no moment of its own in its relaxations. Proposed forms in which a layer peels off, or a whole dense plane of a clean face slides onto other sites, were left out, since in a metastable crystal they begin another phase. The slab's middle, with 8 of its atoms, was held as in the crystal. The rest was relaxed on 36 k-points, and the energy is on 81 k-points, with Methfessel–Paxton smearing of 0.16 eV and, where its faces differ, a dipole correction. A relaxation had that only if the slab has a gap and its two vacuum levels differ by over 1 eV. The closed cell has the same points in the plane, and its cut was opened by lengthening its third vector, with fewer points along that as it opens, which can move the curve's tail by up to 3% of the work. All values are from plane waves to 600 eV and the PAW datasets Co_sv_GW and Ir_sv_GW. Stresses were corrected for the basis's Pulay stress. The runs had collinear spin, from a ferromagnetic start. r²SCAN, RPBE and r²SCAN+rVV10 repeated the key energies, and the traction at PBEsol's peak, as single points on its structures, strained to their own lattices, but for r²SCAN+rVV10, which is on r²SCAN's. The other functionals had the starting moments of PBEsol's magnetic states, and tried no others. Bader's charges are from critic2. Neighbours are listed out to 2.98 Å, or to 1.22 times the nearest one's distance if that is more, and gaps are those on the k-mesh. There is no spin–orbit coupling, zero-point motion or temperature.", "known_errors": "On the cases calculated so far, the main method missed its check against published measurements, most of them taken from abstracts or at second hand: against solutes' measured enthalpies of segregation to elements' surfaces, the sign was right in 63 of 69. The size was off by 85% (0.33 eV) at the median of 30, and typically 1.7 times the measured one, and the order was right in 87% of the pairs whose measurements differ by over 30%. In a few tests, a finer k-mesh, a thicker slab or single points in a second code, our DFT code, moved a guest's change in the relaxed work by about 0.01 eV, or under 1% of its cell's work. A harder search of 9 random cases moved none by over 0.01 eV. Those forms are included, but a face, or a guest on a site, may have a lower one too. The changes in the rigid work and the traction depend far more on the guest's form, and on how it lies to the cut: with N in AlN, two equally low forms give the first as 0.0 and −1.0 eV. r²SCAN overstates ferromagnetic metals' moments, so PBEsol is the main method here.", "change_in_the_relaxed_work_eV_per_guest": {"PBEsol": -0.24, "r2SCAN": -0.2, "RPBE": -0.18, "r2SCAN+rVV10": -0.16}, "agreement_on_that_change": "The methods agree on the sign. They span 0.08 eV, or 41% of their mean size.", "change_in_the_relaxed_work_percent": {"PBEsol": -3.6, "r2SCAN": -3.4, "RPBE": -3.5, "r2SCAN+rVV10": -2.4}, "change_in_the_rigid_work_eV_per_guest": {"PBEsol": -0.23, "r2SCAN": -0.22, "RPBE": -0.19, "r2SCAN+rVV10": -0.18}, "change_in_the_peak_traction_percent": {"PBEsol": -0.9, "r2SCAN": -3.7, "RPBE": -0.3, "r2SCAN+rVV10": -3.2}, "agreement_on_the_traction's_change": "A method is within 1.5 percentage points of zero, so the sign is unsure. The methods span 3.4 percentage points, or 168% of their mean size.", "relaxed_work_of_separation_J_per_m2": {"with_guests": {"PBEsol": 4.89, "r2SCAN": 4.23, "RPBE": 3.66, "r2SCAN+rVV10": 4.95}, "clean": {"PBEsol": 5.07, "r2SCAN": 4.38, "RPBE": 3.8, "r2SCAN+rVV10": 5.07}}, "peak_traction_GPa": {"with_guests": {"PBEsol": 36.0, "r2SCAN": 33.4, "RPBE": 28.8, "r2SCAN+rVV10": 35.7}, "clean": {"PBEsol": 36.3, "r2SCAN": 34.7, "RPBE": 28.9, "r2SCAN+rVV10": 36.9}}, "cut": {"bonds_broken_in_the_cell": "12 Co–Co of 2.44 Å", "outermost_atoms": "4 Co on both faces", "gap_between_its_atomic_planes_ang": 1.98}, "perfect_crystal_PBEsol": {"space_group": "P6_3/mmc (194)", "conventional_cell_to_which_the_indices_refer": {"a_ang": 2.457, "c_ang": 3.969, "gamma": 120.0}, "atoms": [{"element": "Co", "neighbours_ang": "6 Co at 2.439, 6 Co at 2.457", "bader_charge_e": 0.0, "moment_muB": 1.64}]}, "guest_in_the_crystal_PBEsol": {"distance_from_the_cut's_middle_ang": 1.02, "neighbours_ang": "6 Co at 2.457, 6 Co at 2.501", "bader_charge_e": -0.64, "moment_muB": 0.42, "expansion_along_the_normal_ang": 0.11, "starts_on_the_coarser_mesh": [{"start": "one of the search's", "ended": "as the one given"}], "structure": {"cell_ang": [[4.915, 0.0, 0.0], [2.457, 4.256, 0.0], [0.0, 0.0, 15.984]], "atoms_ang": ["Co -1.229 -0.726 1.049", "Co -1.229 0.709 3.020", "Co -1.229 -0.710 5.009", "Co -1.229 0.709 6.993", "Co -1.229 -0.710 8.977", "Co -1.229 0.709 10.965", "Co -1.229 -0.726 12.937", "Co 0.014 1.427 1.049", "Co -0.002 2.839 3.024", "Co 0.001 1.419 5.009", "Co 0.000 2.838 6.993", "Co 0.001 1.419 8.977", "Co -0.002 2.839 10.962", "Co 0.014 1.427 12.937", "Co 0.005 2.835 14.985", "Co 1.229 -0.709 1.016", "Co 1.229 0.707 3.024", "Co 1.229 -0.709 5.008", "Co 1.229 0.709 6.993", "Co 1.229 -0.709 8.978", "Co 1.229 0.707 10.962", "Co 1.229 -0.709 12.970", "Co 1.229 0.715 14.985", "Co 2.443 1.427 1.049", "Co 2.460 2.839 3.024", "Co 2.457 1.419 5.009", "Co 2.458 2.838 6.993", "Co 2.457 1.419 8.977", "Co 2.460 2.839 10.962", "Co 2.443 1.427 12.937", "Co 2.453 2.835 14.985", "Ir -1.229 0.709 14.985"]}}, "guest_on_a_face_PBEsol": {"face": "upper", "height_over_the_host's_outermost_atom_ang": 0.08, "neighbours_ang": "6 Co at 2.458, 3 Co at 2.498", "bader_charge_e": -0.62, "moment_muB": 0.63, "work_function_eV": {"upper_face": 5.34, "lower_face": 5.13}, "moment_muB_per_cell": 50.27, "starts_on_the_coarser_mesh": [{"start": "one of the search's", "ended": "as the one given"}], "structure": {"cell_ang": [[4.915, 0.0, 0.0], [2.457, 4.256, 0.0], [0.0, 0.0, 26.4]], "atoms_ang": ["Co -1.229 -0.710 6.292", "Co -1.229 0.709 8.221", "Co -1.229 -0.709 10.234", "Co -1.229 0.709 12.203", "Co -1.229 -0.710 14.188", "Co -1.229 0.709 16.156", "Co -1.229 -0.721 18.162", "Co 0.000 1.419 6.292", "Co 0.000 2.837 8.221", "Co 0.000 1.418 10.234", "Co 0.000 2.837 12.203", "Co 0.000 1.419 14.188", "Co 0.000 2.837 16.159", "Co 0.010 1.424 18.162", "Co 0.001 2.837 20.134", "Co 1.229 -0.710 6.293", "Co 1.229 0.709 8.221", "Co 1.229 -0.710 10.233", "Co 1.229 0.709 12.203", "Co 1.229 -0.710 14.188", "Co 1.229 0.709 16.159", "Co 1.229 -0.710 18.182", "Co 1.229 0.711 20.134", "Co 2.457 1.419 6.292", "Co 2.457 2.837 8.221", "Co 2.457 1.418 10.234", "Co 2.457 2.837 12.203", "Co 2.457 1.419 14.188", "Co 2.457 2.837 16.159", "Co 2.447 1.424 18.162", "Co 2.456 2.837 20.134", "Ir -1.229 0.709 20.210"]}}, "clean_slab_PBEsol": {"work_function_eV": 5.13, "moment_muB_per_cell": 51.3, "largest_move_from_the_crystal's_sites_ang": 0.04}, "rigid_opening_with_guests_PBEsol": {"columns": ["opening_ang", "energy_J_per_m2", "traction_GPa", "largest_moment_muB"], "rows": ["0 | 0.0 | 0.22 | 1.74", "0.25 | 0.431 | 29.0 | 1.78", "0.45 | 1.099 | 35.6 | 1.79", "0.52 | 1.353 | 36.0 | 1.79", "0.65 | 1.818 | 35.1 | 1.79", "0.9 | 2.639 | 29.9 | 1.79", "1.4 | 3.812 | 17.4 | 1.78", "2.2 | 4.656 | 5.5 | 1.78", "apart | 4.967 | – | 1.79"]}, "rigid_opening_clean_PBEsol": {"columns": ["opening_ang", "energy_J_per_m2", "traction_GPa", "largest_moment_muB"], "rows": ["0 | 0.0 | -0.28 | 1.64", "0.25 | 0.416 | 28.7 | 1.7", "0.45 | 1.076 | 35.7 | 1.74", "0.54 | 1.403 | 36.3 | 1.75", "0.65 | 1.801 | 35.6 | 1.76", "0.9 | 2.638 | 30.7 | 1.77", "1.4 | 3.866 | 18.5 | 1.77", "2.2 | 4.782 | 6.15 | 1.76", "apart | 5.146 | – | 1.75"]}, "run_times": ["PBEsol relaxation of the crystal, in VASP (2 atoms): 621 s on 16 vCPUs (AMD EPYC).", "a search of cuts and their faces on the learned potential PET-OMat (8 atoms): 59 s on 16 vCPUs (Intel Xeon).", "PBEsol relaxation of a slab, in VASP (8 atoms): 302 s on 16 vCPUs (AMD EPYC).", "PBEsol relaxation of a slab, from a shake, in VASP (8 atoms): 1,439 s on 16 vCPUs (AMD EPYC).", "a search of faces in a wider cell on the learned potential PET-OMat (32 atoms): 174 s on 16 vCPUs (AMD EPYC).", "PBEsol relaxation of a slab, in VASP, 2 runs (32 atoms): 1,550 to 4,131 s each on 32 vCPUs (AMD EPYC, Intel Xeon).", "PBEsol relaxation of a slab, from a shake, in VASP (32 atoms): 11,668 s on 32 vCPUs (AMD EPYC).", "a search of a guest's sites on the learned potential PET-OMat (32 atoms): 61 s on 16 vCPUs (Intel Xeon).", "PBEsol single point of the closed cell, in VASP, 3 runs (32 atoms): 987 to 2,022 s each on 32 vCPUs (AMD EPYC, Intel Xeon).", "PBEsol single point of a slab, in VASP, 5 runs (32 atoms): 1,635 to 8,438 s each on 32 vCPUs (AMD EPYC, Intel Xeon).", "PBEsol single point of a partly opened cut, in VASP, 14 runs (32 atoms): 1,065 to 2,866 s each on 32 vCPUs (AMD EPYC, Intel Xeon).", "r²SCAN relaxation of the crystal, in VASP (2 atoms): 538 s on 16 vCPUs (AMD EPYC).", "r²SCAN single point of the closed cell, in VASP, 2 runs (32 atoms): 1,432 to 2,819 s each on 32 vCPUs (AMD EPYC).", "r²SCAN single point of a slab, in VASP, 4 runs (32 atoms): 1,884 to 5,482 s each on 32 vCPUs (AMD EPYC, Intel Xeon).", "r²SCAN single point of a partly opened cut, in VASP, 2 runs (32 atoms): 2,935 to 4,365 s each on 32 vCPUs (AMD EPYC).", "RPBE relaxation of the crystal, in VASP (2 atoms): 219 s on 16 vCPUs (AMD EPYC).", "RPBE single point of the closed cell, in VASP, 2 runs (32 atoms): 1,320 to 1,435 s each on 32 vCPUs (AMD EPYC).", "RPBE single point of a slab, in VASP, 4 runs (32 atoms): 1,266 to 2,448 s each on 32 vCPUs (AMD EPYC, Intel Xeon).", "RPBE single point of a partly opened cut, in VASP, 2 runs (32 atoms): 1,330 to 1,412 s each on 32 vCPUs (Intel Xeon).", "r²SCAN+rVV10 single point of the closed cell, in VASP, 2 runs (32 atoms): 2,152 to 3,440 s each on 32 vCPUs (AMD EPYC, Intel Xeon).", "r²SCAN+rVV10 single point of a slab, in VASP, 4 runs (32 atoms): 2,270 to 3,701 s each on 32 vCPUs (AMD EPYC, Intel Xeon).", "r²SCAN+rVV10 single point of a partly opened cut, in VASP, 2 runs (32 atoms): 3,358 to 3,923 s each on 32 vCPUs (AMD EPYC).", "PBEsol relaxation of the crystal with its guest, in VASP (32 atoms): 1,371 s on 32 vCPUs (Intel Xeon)."]}